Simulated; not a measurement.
{"formula": "La2Ta2O7F2", "space_group": "C2/m", "property": "orbital make-up of the electronic states", "method": {"name": "r²SCAN, with Löwdin's projections of the states", "program": "our DFT code", "known_error": "In our tests on 61 crystals, our DFT code and VASP agreed within 0.05 eV on a centre and 1 point on a share nine times in ten, but another choice of orbitals often changes a share by 10 to 60% of itself, and typically moves a centre by 0.1 eV, or by 0.3 for an early metal's d and 0.7 for a metal's p."}, "notes": ["Our DFT code projects the states on free atoms' orbitals, made orthogonal by Löwdin's method, and our own script averages over energy, so counts and shares are approximate.", "A shell's centre is the mean energy of the middle 80% of its filled states, over all its element's atoms, and its marks are the means around their 10% and 90% points. Its count includes its share of the bonds, so a formally empty shell has one too.", "What a shell has below the lowest energy that is counted, as in the 2s bands of N, O and F, is left out, so its count can be short.", "Energies are from the valence-band top, and states are counted down to −12 eV. A shell may have gaps between its marks, so its centre is a mean and needn't be a level. Weight in a distant band can pull a mark far out, and the centre too.", "The shares of the highest filled and the lowest empty state are means over any states that are degenerate with them. Those within 0.3 eV can differ, since a flatter band nearby can outweigh that state.", "The rest of the states lies in shells that aren't named, such as most elements' outer s, or in no orbital, as between the atoms. Most metals' empty p shells aren't projected on, so their neighbours' counts and shares take in part of that weight.", "The d shell of La is wide enough to take in part of the neighbours' states, so its weight in the filled states can be too high.", "The f shell of La is empty in the free atom, so its count is mixed in from other states, and its weight in the filled states depends much on the projection.", "r²SCAN puts the empty f levels of La too low, so their share of the lowest empty states can be too high.", "These states are calculated without spin–orbit coupling, which would split Ta 5d.", "The remaining notes are on the crystal's structure and ground state.", "In a wide-gap oxide of Ti, V, Nb, Ta, Mo or W, the gap in r²SCAN is typically 0 to 15% below the measured edge of absorption, by our tests."], "structure": {"cell": {"a": 15.532, "b": 3.915, "c": 6.719, "beta": 114.54}, "sites": [["La", "4i", 0.2991, 0, 0.3013], ["Ta", "4i", 0.0377, 0, 0.3073], ["O", "2a", 0, 0, 0], ["O", "4i", 0.0823, 0, 0.6634], ["O", "4i", 0.1757, 0, 0.4279], ["O", "4i", 0.4531, 0, 0.6588], ["F", "4i", 0.2884, 0, 0.9193]], "relaxed_in": "r²SCAN", "starting_structure": "a guess, made by putting other elements into another crystal's structure, and relaxing or resizing it with learned potentials"}, "values": {"filled_shells": {"La 5d": {"electrons_per_atom": 1.0, "centre_eV": -2.98, "lower_mark_eV": -4.3, "upper_mark_eV": -1.0}, "La 4f": {"electrons_per_atom": 0.2, "centre_eV": -2.08, "lower_mark_eV": -3.7, "upper_mark_eV": -0.6}, "Ta 5d": {"electrons_per_atom": 2.3, "centre_eV": -3.65, "lower_mark_eV": -5.1, "upper_mark_eV": -2.0}, "O 2p": {"electrons_per_atom": 4.9, "centre_eV": -2.14, "lower_mark_eV": -4.4, "upper_mark_eV": -0.6}, "F 2p": {"electrons_per_atom": 5.5, "centre_eV": -3.25, "lower_mark_eV": -4.0, "upper_mark_eV": -2.5}}, "shares_within_0.3_eV_of_the_valence_band_top_percent": {"O 2p": 95, "La 5d": 2, "La 4f": 1, "Ta 5d": 1, "the rest": 2}, "shares_within_0.3_eV_of_the_conduction_band_bottom_percent": {"Ta 5d": 86, "O 2p": 9, "La 4f": 2, "La 5d": 1, "the rest": 2}, "shares_of_the_highest_filled_state_percent": {"O 2p": 97, "La 4f": 1, "La 5d": 1, "the rest": 1}, "shares_of_the_lowest_empty_state_percent": {"Ta 5d": 82, "O 2p": 11, "La 4f": 4, "La 5d": 1, "the rest": 2}}, "ground_state": {"method": "r²SCAN", "program": "our DFT code", "energy_above_hull_meV_per_atom": 0, "magnetic_order": "none"}, "run_times": {"this_property": ["Our DFT code, r²SCAN single point with density of states (13 atoms, 196 k-points, 2,025-point k-mesh for the density of states): 34 s on 16 vCPUs (AMD EPYC)."]}}